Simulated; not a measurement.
{"title": "Ordered monolayers of R–COOH (R = octyl) on bare Ir(111)", "method": "Plane-wave PAW DFT in VASP 6.6.1, at 0 K with no vibrations. rev-vdW-DF2 relaxed the structures, and r²SCAN+rVV10, optB88-vdW and BEEF-vdW are single points on those. The three vdW-DFs use VASP's recommended PAW datasets at 500 eV, and r²SCAN+rVV10 harder ones at 600 eV. The single points have real-space projectors, a dipole correction and on a metal a finer mesh of k-points than the relaxations. Smearing is Gaussian, of 0.15 eV on a metal and otherwise 0.03, and energies are extrapolated to none. At each density, rigid molecules with extended chains were packed from random starts, the learned potential PET-MAD-S with D3 relaxed and varied the best of those, and DFT relaxed the lowest few. The free molecule is the lowest of up to four conformers, with its chain extended.", "known_errors": "This kind of calculation missed our marks against measured monolayers, each of which was compared at its measured density, or else at the one with the lowest energy per molecule. For 33 layers the change of work function was off by 0.5 to 0.6 eV (69 to 87%, by the functional), mostly too negative, which is about as poor as guessing one value. Only 8 of those were measured from a clean face, and there rev-vdW-DF2 was off by 0.4 eV (56%). The tilts of 22 were off by 23° (109%), mostly too large. The thicknesses of 13 were off by 18%, and the densities of 18 by 19%, both mostly too small. The energies are unchecked. A second, harder search of 55 random layers found a packing over 0.1 eV lower for 3 of them, by up to 0.3 eV (16%). It moved their changes of work function, which depend strongly on the packing, by about 0.14 eV (12%) on average, and by up to 1.6 eV. Finer k-points moved 16 layers' energies by at most 0.02 eV (0.3% on average). The layer is a perfect crystal with at most three molecules in its cell, on a flat face. So small a cell can space the heads unevenly, which overstates a layer's crowding. A real layer has disordered chains, domains and pinholes, and may rebuild the face, as thiolates do on Cu, Ag and Au by binding adatoms. The search started from the stated form of the head, with acidic protons free to move, so another form may be lower. No barrier to forming the layer, or to its falling apart, was calculated. The energies leave out the entropy that a gas loses on binding, and any solvent, so they don't by themselves say which density forms. ", "face": {"name": "bare Ir(111)", "made": "The slab was cut from the bulk crystal, with 4 atomic layers. The lowest 2 are held at the bulk's places. It keeps the lattice constants of r²SCAN+rVV10, and was relaxed again in each layer's own cell."}, "molecule": {"formula": "C₉H₁₈O₂", "smiles": "OC(=O)CCCCCCCC", "R": "octyl"}, "equation": "R–COOH → RCOO* + ½ H₂", "notation": "* marks what is on the face, and a negative energy is downhill from the clean face and the gas. A tilt is from the face's normal, and the thickness runs from the clean face's highest atom to each molecule's highest, both other than H, and is averaged over the cell's molecules. The change of work function is that of the vacuum level over the face, against that under the slab.", "layers": [{"molecules_per_nm²": 5.24, "area_per_molecule_Å²": 19.1, "molecules_in_the_cell": 1, "k_points": "10×10", "energy_of_the_equation_per_molecule_eV": {"rev-vdW-DF2": -1.33, "r²SCAN+rVV10": -1.49, "optB88-vdW": -1.67}, "energy_per_area_in_rev-vdW-DF2_eV_per_nm²": -7.0, "change_of_work_function_eV": {"rev-vdW-DF2": -2.29, "r²SCAN+rVV10": -2.27, "optB88-vdW": -2.22, "BEEF-vdW": -2.1}, "work_function_of_the_clean_slab_eV": {"rev-vdW-DF2": 5.79, "r²SCAN+rVV10": 5.64, "optB88-vdW": 5.77, "BEEF-vdW": 5.72}, "tilt_of_each_tail_degrees": [25], "thickness_Å": 12.1, "gauche_bonds_within_the_cell's_tails": 0, "each_molecule's_bonds_to_the_face_Å": ["O–Ir 2.11, O–Ir 2.11"], "packings_relaxed_with_the_potential": 57, "DFT's_other_packings_above_it_eV_per_molecule": [0.01, 0.04]}, {"molecules_per_nm²": 4.49, "area_per_molecule_Å²": 22.3, "molecules_in_the_cell": 2, "k_points": "5×9", "energy_of_the_equation_per_molecule_eV": {"rev-vdW-DF2": -1.35, "r²SCAN+rVV10": -1.51, "optB88-vdW": -1.67}, "energy_per_area_in_rev-vdW-DF2_eV_per_nm²": -6.1, "change_of_work_function_eV": {"rev-vdW-DF2": -2.18, "r²SCAN+rVV10": -2.18, "optB88-vdW": -2.12, "BEEF-vdW": -1.99}, "work_function_of_the_clean_slab_eV": {"rev-vdW-DF2": 5.79, "r²SCAN+rVV10": 5.64, "optB88-vdW": 5.77, "BEEF-vdW": 5.72}, "tilt_of_each_tail_degrees": [36, 32], "thickness_Å": 11.4, "gauche_bonds_within_the_cell's_tails": 0, "each_molecule's_bonds_to_the_face_Å": ["O–Ir 2.10, O–Ir 2.13", "O–Ir 2.11, O–Ir 2.11"], "packings_relaxed_with_the_potential": 80, "DFT's_other_packings_above_it_eV_per_molecule": [0.03, 0.06]}, {"molecules_per_nm²": 3.93, "area_per_molecule_Å²": 25.5, "molecules_in_the_cell": 1, "k_points": "8×9", "energy_of_the_equation_per_molecule_eV": {"rev-vdW-DF2": -1.36, "r²SCAN+rVV10": -1.51, "optB88-vdW": -1.68}, "energy_per_area_in_rev-vdW-DF2_eV_per_nm²": -5.3, "change_of_work_function_eV": {"rev-vdW-DF2": -2.1, "r²SCAN+rVV10": -2.1, "optB88-vdW": -2.04, "BEEF-vdW": -1.93}, "work_function_of_the_clean_slab_eV": {"rev-vdW-DF2": 5.78, "r²SCAN+rVV10": 5.64, "optB88-vdW": 5.77, "BEEF-vdW": 5.71}, "tilt_of_each_tail_degrees": [47], "thickness_Å": 10.0, "gauche_bonds_within_the_cell's_tails": 0, "each_molecule's_bonds_to_the_face_Å": ["O–Ir 2.10, O–Ir 2.12"], "packings_relaxed_with_the_potential": 74, "DFT's_other_packings_above_it_eV_per_molecule": [0.02, 0.04]}], "between_the_densities": {"molecules_per_nm²_with_the_lowest_energy_per_molecule": {"rev-vdW-DF2": 3.93, "r²SCAN+rVV10": 3.93, "optB88-vdW": 3.93, "BEEF-vdW": 3.93}, "one_density_is_within_0.05_eV_of_the_lowest_in_every_method": true, "energy_of_each_added_molecule_eV": {"from 3.93 to 4.49 per nm²": {"rev-vdW-DF2": -1.3, "r²SCAN+rVV10": -1.5, "optB88-vdW": -1.6, "BEEF-vdW": -0.8}, "from 4.49 to 5.24 per nm²": {"rev-vdW-DF2": -1.2, "r²SCAN+rVV10": -1.4, "optB88-vdW": -1.7, "BEEF-vdW": -0.1}}, "note": "An added molecule's energy is a small difference between two layers, which magnifies their errors several times."}, "structure_of_one_layer": {"molecules_per_nm²": 4.49, "cell_Å": [[-9.488, -2.348, 0.0], [0.0, -4.695, 0.0], [0.0, 0.0, 36.0]], "atoms_Å": ["Ir -2.71 -3.13 1.00 held", "Ir -1.36 -3.91 3.21 held", "Ir 0.01 -4.70 5.41", "Ir -8.15 -3.12 7.66", "Ir 0.00 -3.13 1.00 held", "Ir -8.13 -6.26 3.21 held", "Ir -6.77 -2.35 5.43", "Ir -5.43 -3.12 7.58", "Ir -1.36 -0.78 1.00 held", "Ir 0.00 -1.57 3.21 held", "Ir -8.12 -4.69 5.45", "Ir -6.79 -5.48 7.68", "Ir -6.78 -5.48 1.00 held", "Ir -5.42 -1.57 3.21 held", "Ir -4.06 -2.34 5.46", "Ir -2.70 -3.13 7.66", "Ir -8.13 -3.13 1.00 held", "Ir -6.78 -3.91 3.21 held", "Ir -5.43 -4.70 5.45", "Ir -4.07 -5.46 7.67", "Ir -5.42 -3.13 1.00 held", "Ir -4.07 -3.91 3.21 held", "Ir -2.72 -4.70 5.43", "Ir -1.33 -0.79 7.58", "Ir -4.07 -5.48 1.00 held", "Ir -2.71 -1.57 3.21 held", "Ir -1.37 -2.36 5.42", "Ir -0.03 -3.12 7.58", "O -6.89 -5.69 9.79", "C -7.46 -6.70 10.34", "O -8.08 -7.65 9.75", "C -7.33 -6.83 11.85", "C -8.47 -7.61 12.51", "C -8.13 -8.00 13.95", "C -9.23 -8.82 14.63", "C -8.85 -9.29 16.03", "C -9.93 -10.12 16.73", "C -9.51 -10.62 18.11", "C -10.60 -11.43 18.81", "H -6.37 -7.36 12.01", "H -7.20 -5.82 12.28", "H -9.39 -6.99 12.50", "H -8.68 -8.51 11.91", "H -7.91 -7.10 14.56", "H -7.19 -8.59 13.95", "H -9.48 -9.70 14.00", "H -10.15 -8.22 14.69", "H -7.92 -9.89 15.98", "H -8.60 -8.41 16.66", "H -10.85 -9.51 16.82", "H -10.20 -10.98 16.09", "H -8.60 -11.24 18.00", "H -9.22 -9.76 18.74", "H -10.93 -12.28 18.19", "H -11.49 -10.80 19.01", "H -10.26 -11.83 19.78", "O -3.91 -5.28 9.77", "C -3.26 -4.35 10.33", "O -2.73 -3.33 9.76", "C -3.01 -4.47 11.82", "C -4.12 -5.18 12.59", "C -3.74 -5.48 14.03", "C -4.83 -6.23 14.80", "C -4.42 -6.61 16.22", "C -5.51 -7.37 16.98", "C -5.09 -7.79 18.39", "C -6.19 -8.55 19.14", "H -2.07 -5.05 11.91", "H -2.80 -3.47 12.23", "H -5.05 -4.57 12.55", "H -4.36 -6.12 12.06", "H -3.49 -4.54 14.56", "H -2.82 -6.09 14.04", "H -5.10 -7.14 14.25", "H -5.75 -5.61 14.83", "H -3.51 -7.23 16.18", "H -4.15 -5.70 16.79", "H -6.42 -6.74 17.04", "H -5.81 -8.26 16.40", "H -4.19 -8.43 18.31", "H -4.79 -6.90 18.97", "H -6.50 -9.45 18.58", "H -7.08 -7.92 19.28", "H -5.85 -8.87 20.14"]}, "run_times": ["rev-vdW-DF2 relaxation of a molecule in VASP, with the learned potential PET-MAD-S choosing the steps, 2 runs (29 atoms): 282 to 550 s each on 32 vCPUs (AMD EPYC, Intel Xeon).", "single points of a molecule in VASP, in rev-vdW-DF2, optB88-vdW, BEEF-vdW (29 atoms): 417 s on 32 vCPUs (AMD EPYC).", "single points of a molecule in VASP, in r²SCAN+rVV10 (29 atoms): 352 s on 32 vCPUs (AMD EPYC).", "rev-vdW-DF2 relaxation of a molecule in VASP, with the learned potential PET-MAD-S choosing the steps (2 atoms): 160 s on 8 vCPUs (AMD EPYC).", "single points of a molecule in VASP, in rev-vdW-DF2, optB88-vdW, BEEF-vdW (2 atoms): 206 s on 8 vCPUs (AMD EPYC).", "single points of a molecule in VASP, in r²SCAN+rVV10 (2 atoms): 183 s on 8 vCPUs (AMD EPYC).", "search over packings with the learned potential PET-MAD-S and D3, 2 runs (40 to 44 atoms): 153 to 263 s each on 16 vCPUs (Intel Xeon).", "rev-vdW-DF2 relaxation in VASP, with the learned potential PET-MAD-S choosing the steps, 14 runs (12 to 44 atoms): 459 to 1,856 s each on 16 vCPUs (AMD EPYC, Intel Xeon).", "single points in VASP, in rev-vdW-DF2, optB88-vdW, BEEF-vdW, 8 runs (12 to 44 atoms): 1,038 to 2,884 s each on 16 vCPUs (AMD EPYC).", "single points in VASP, in r²SCAN+rVV10, 6 runs (12 to 84 atoms): 1,430 to 4,333 s each on 32 vCPUs (AMD EPYC).", "single points in VASP, in rev-vdW-DF2, with spin, 2 runs (40 to 44 atoms): 570 to 913 s each on 16 vCPUs (AMD EPYC).", "search over packings with the learned potential PET-MAD-S and D3 (84 atoms): 638 s on 32 vCPUs (AMD EPYC).", "rev-vdW-DF2 relaxation in VASP, with the learned potential PET-MAD-S choosing the steps, 3 runs (84 atoms): 1,595 to 2,200 s each on 32 vCPUs (AMD EPYC).", "single points in VASP, in rev-vdW-DF2, optB88-vdW, BEEF-vdW, 2 runs (84 atoms): 2,244 to 2,820 s each on 32 vCPUs (AMD EPYC, Intel Xeon).", "single points in VASP, in rev-vdW-DF2, with spin (84 atoms): 1,384 s on 32 vCPUs (AMD EPYC)."]}